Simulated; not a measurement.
{"film": "amorphous In–Ga–Zn oxide (In:Ga:Zn = 1:3:6)", "defect": "an oxygen vacancy", "series": "Oxygen vacancies in amorphous In–Ga–Zn oxide (In:Ga:Zn = 1:3:6), from site to site", "method": "Plane-wave PAW DFT in our DFT code, at the one k-point (¼, ¼, ¼) and at the film's own fixed lattice. r²SCAN found the structures, with the middle of a smooth cutoff at 330 eV in the searches and then at 540 eV. HSE06, DD-PBE0 and HISS are single points at those structures, at 510 eV. DD-PBE0 has 1/ε∞ = 0.288 of exact exchange, by the film's calculated ε∞, and HISS is a double range-separated hybrid. An even number of electrons was relaxed without spin, and then tested for a lower magnetic state in r²SCAN, but in the hybrids only at saddles with a narrow gap. \"HSE06, relaxed\" is no single point, but has each structure converged again in HSE06. At each charge DFT relaxed starting structures about the site, and for a full shell that stayed there a learned potential proposed more. The lowest form at the site was taken, which needn't be the lowest in the cell. Where hops were searched, it then settled, step by step, into any lower minimum that it reaches with its electrons kept, either over less than 0.2 eV or, if that minimum is no hop away, by a way no higher than its lowest hop. Values are for the settled form unless they say otherwise. A vacancy lies at that O site of the perfect film which is left over when all O are matched to those by the least movement, so it can move while trapped electrons stay on some of the same metals. An ionised one often settles at another site, and its main level then includes that move. Annealing, which wasn't done, would let an ionised one find lower sites and the glass close up further about it, and so raise its levels. A hop moves an O or H by over 1.5 Å to another site, or changes what an H is bonded to. It keeps any trapped electrons at every minimum and saddle on its way, and in r²SCAN has a barrier back of at least 0.15 eV. Its barrier is r²SCAN's highest saddle over the start, with no zero-point energy or correction for images. Where it has several, those within 0.1 eV of that one were tested too, and some lower ones, as where its prefactor is large. Its rate adds the waiting time over any of them that lengthens the wait by a quarter or more in some method. An untested one may still be the slowest. A rate is along that one way, and counts no time in any minimum but the start. A hop's end may fall further. A single hop may be undone, so these aren't the activation energies of diffusion. Climbing-image nudged elastic bands (NEBs) ran towards the likeliest neighbouring minima. A saddle was sought at each hump, and any that converged was relaxed down both sides, until saddles, or NEBs with no hump, joined the two ends, or a few rounds had run. The lowest hops found are given, with each sort of end in turn. Rates are from harmonic transition-state theory with quantum modes and no thermal expansion, times Skodje and Truhlar's tunnelling factor for a parabolic barrier. A prefactor is one saddle's rate divided by exp(−barrier/kT), so it includes the zero-point energy, which the barrier leaves out. Every method's rate has r²SCAN's prefactor, in which any other mode within 15 cm⁻¹ of zero counts as 15. The modes are the whole cell's, at the lower cutoff. Structures and charges are r²SCAN's. In, Ga and Zn count as bonded to O within 2.65, 2.35 and 2.5 Å, and to H within 2.45, 2.2 and 2.25. A bond to O is broken or made if it passes that by 0.15 Å on both sides. Coordinates are in Å from the O, the vacant site, the H or the middle of two H.", "film's_making": "The film is modelled by 8 cubic, periodic and stoichiometric cells of 154 atoms, with no surface and no hydrogen of their own. A learned potential cooled each from a melt, at 10 K/ps from 1,900 to 700 K, at no pressure. r²SCAN relaxed the cells to zero pressure, though a cube keeps a shear stress of about 1 GPa, and aged them: it put a vacancy (neutral, and +2) or a proton at each O, or a hydride beside each metal atom, relaxed, undid that and relaxed again, and kept any form that was over 0.04 eV lower with no O–O or metal–metal bond. A wider search can still find lower ones. A sputtered or ALD film isn't made so, and its structure may differ.", "known_errors": "At 34 sites r²SCAN's search was repeated with twice the effort and another seed. Of their 50 lowest barriers, 37 stayed within 0.05 eV. The rest moved by a median of 24%, and three several-fold, mostly as the defect began in another form. At the full cutoff and with opposite finite differences, 12 hops' r²SCAN prefactors moved by 0.08 of a decade (root mean square; 20%), but the harmonic approximation itself wasn't tested. Converged again in cells eight times as large, in r²SCAN at the lower cutoff, 61 barriers moved by 0.10 eV (root mean square; 12% of their mean), and most where the defect rearranges the film widely. Nine more had saddles whose filled level lay over r²SCAN's conduction edge or within 0.3 eV of it, and at least four of those ionised. Even with their electrons kept at the defect, the nine fell by 25% on average (17% in HSE06 at those structures), and two by over 75%. At the same structures, 31 r²SCAN barriers differed in VASP by 0.05 eV (root mean square; 6%). Against the RPA at the same structures, 36 barriers of defects with H were on average 12% lower in r²SCAN, and 7 to 8% in HSE06 and DD-PBE0, while HISS's scattered by 12%. For 24 of bare vacancies, the root mean square difference was 5% in HSE06 and DD-PBE0, 10% in r²SCAN and 14% in HISS. ", "lab_check": "We found no measured barrier or rate that is known to be this defect's, so these values are unchecked. Models of films' anneals and transistors' drift that were built on like calculations have missed their tests against measurements.", "cell": {"atoms": "In7 Ga21 Zn42 O84", "side_Å": 12.53, "film's_density_g/cm³": 5.44}, "site": "cell 3, site 132 (Ga2Zn), an O that was chosen at random, apart from its cell's others", "charges": [{"charge": "+2", "start": {"vacant_O_site_in_the_perfect_film": {"its_metals_(and_how_many_O_each_has)": "Ga at 1.80 Å (4 O), Ga at 1.81 Å (4 O), Zn at 2.01 Å (4 O)", "Bader_charge_e": -1.34, "electron's_potential_energy_over_the_mean_at_O_eV": -0.07}}, "search": "10 relaxations at neighbouring places, 25 NEBs and 28 saddles", "hops": [{"hop": "the vacancy moves", "saddles_on_the_way": 3, "at_the_highest": "a rearrangement on the way", "film's_change": {"furthest_move": "O by 1.81 Å", "move_over_0.5_Å": "8 O, 2 Ga and 5 Zn", "bonds_broken": "1 In–O, 2 Ga–O and 5 Zn–O", "bonds_made": "2 Ga–O and 6 Zn–O"}, "saddle": {"its_unstable_mode_moves_most": "O", "moving_O's_metals": "Ga at 1.83 Å (4 O), Zn at 1.88 Å (4 O), Zn at 2.03 Å (5 O)", "atoms_within_3.5_Å_of_the_moving_O_xyz": "O 0.00 0.00 0.00; Ga -0.49 1.76 0.07; Zn -0.65 -1.56 -0.83; Zn 1.94 0.59 -0.19; O 1.14 2.42 -0.53; In 0.97 -1.41 2.14; O 2.04 0.36 1.87; O 0.07 -2.73 0.78; O -0.14 2.43 1.79; Zn -1.70 0.63 2.43; O -1.84 2.55 -0.75; O 0.48 -2.53 -2.05; O -2.52 -2.02 -0.83; O 2.94 -0.97 -1.25; O -0.33 -0.27 3.36; O -3.15 0.45 1.31", "imaginary_wavenumber_cm⁻¹": 103}, "end": {"metals_about_the_emptied_site": "InZn2"}, "end_over_the_start_eV": {"r²SCAN": 0.14, "HSE06": 0.17, "DD-PBE0": 0.15, "HISS": 0.06, "HSE06, relaxed": 0.16}, "barrier_eV": {"r²SCAN": 0.7, "HSE06": 0.73, "DD-PBE0": 0.7, "HISS": 0.61, "HSE06, relaxed": 0.73}, "barrier's_range_across_methods": {"eV": 0.12, "percent_of_their_mean": 17}, "zero-point_change_eV": 0.02, "other_saddles_that_slow_it": [{"over_r²SCAN's_highest_eV": {"r²SCAN": -0.1, "HSE06": -0.15, "DD-PBE0": -0.12, "HISS": -0.03}, "imaginary_wavenumber_cm⁻¹": 126, "zero-point_change_eV": 0.0, "prefactor_THz": {"100 °C": 5.6, "250 °C": 6.1, "400 °C": 6.4}}, {"over_r²SCAN's_highest_eV": {"r²SCAN": -0.18, "HSE06": -0.23, "DD-PBE0": -0.19, "HISS": -0.06}, "imaginary_wavenumber_cm⁻¹": 125, "zero-point_change_eV": -0.01, "prefactor_THz": {"100 °C": 2.8, "250 °C": 2.7, "400 °C": 2.7}}], "rates": {"100 °C": {"prefactor_THz": 10.0, "log10_of_the_rate_per_second": {"r²SCAN": 3.6, "HSE06": 3.1, "DD-PBE0": 3.5, "HISS": 4.4, "HSE06, relaxed": 3.1}, "range_in_decades": 1.3}, "250 °C": {"prefactor_THz": 13.0, "log10_of_the_rate_per_second": {"r²SCAN": 6.3, "HSE06": 6.0, "DD-PBE0": 6.3, "HISS": 6.7, "HSE06, relaxed": 6.0}, "range_in_decades": 0.7}, "400 °C": {"prefactor_THz": 15.0, "log10_of_the_rate_per_second": {"r²SCAN": 7.7, "HSE06": 7.6, "DD-PBE0": 7.7, "HISS": 7.9, "HSE06, relaxed": 7.6}, "range_in_decades": 0.4}}, "notes": ["Its rates count the other saddles given too, while the barrier and the prefactor beside them are those of r²SCAN's highest alone. A height over it is from single points at both saddles, as the search left them, with spin tested only at a narrow gap. Relaxed HSE06 takes HSE06's."]}, {"hop": "the vacancy moves", "saddles_on_the_way": 2, "film's_change": {"furthest_move": "O by 1.80 Å", "move_over_0.5_Å": "5 O, 2 Ga and 1 Zn", "bonds_broken": "1 In–O, 3 Ga–O and 3 Zn–O", "bonds_made": "2 Ga–O and 3 Zn–O"}, "saddle": {"its_unstable_mode_moves_most": "O", "moving_O's_metals": "Ga at 1.80 Å (4 O), Zn at 1.94 Å (4 O)", "atoms_within_3.5_Å_of_the_moving_O_xyz": "O 0.00 0.00 0.00; Ga 0.81 0.54 -1.52; Zn 0.51 -1.78 0.59; In 0.72 2.53 0.65; O -0.76 -1.76 2.06; O 2.14 1.66 -0.75; O -0.38 1.79 -2.29; Ga -2.07 -1.82 -0.99; O -3.08 -0.69 -0.12; O 1.51 -0.57 -2.73; O -0.92 -3.14 -0.49; Zn -2.64 -0.99 1.74; O 1.84 -2.74 -0.43; O -1.25 2.97 1.08", "imaginary_wavenumber_cm⁻¹": 160}, "end": {"metals_about_the_emptied_site": "InZn2"}, "end_over_the_start_eV": {"r²SCAN": -0.74, "HSE06": -0.95, "DD-PBE0": -1.03, "HISS": -1.34, "HSE06, relaxed": -0.95}, "barrier_eV": {"r²SCAN": 0.87, "HSE06": 0.85, "DD-PBE0": 0.86, "HISS": 0.85, "HSE06, relaxed": 0.85}, "barrier's_range_across_methods": {"eV": 0.02, "percent_of_their_mean": 2}, "zero-point_change_eV": 0.01, "rates": {"100 °C": {"prefactor_THz": 1.1, "log10_of_the_rate_per_second": {"r²SCAN": 0.3, "HSE06": 0.5, "DD-PBE0": 0.4, "HISS": 0.5, "HSE06, relaxed": 0.6}, "range_in_decades": 0.2}, "250 °C": {"prefactor_THz": 1.2, "log10_of_the_rate_per_second": {"r²SCAN": 3.7, "HSE06": 3.9, "DD-PBE0": 3.8, "HISS": 3.9, "HSE06, relaxed": 3.9}, "range_in_decades": 0.2}, "400 °C": {"prefactor_THz": 1.3, "log10_of_the_rate_per_second": {"r²SCAN": 5.6, "HSE06": 5.7, "DD-PBE0": 5.7, "HISS": 5.7, "HSE06, relaxed": 5.8}, "range_in_decades": 0.1}}}, {"hop": "the vacancy moves", "saddles_on_the_way": 2, "film's_change": {"furthest_move": "O by 1.60 Å", "move_over_0.5_Å": "8 O, 3 Ga and 6 Zn", "bonds_broken": "1 In–O, 3 Ga–O and 7 Zn–O", "bonds_made": "2 Ga–O and 7 Zn–O"}, "saddle": {"its_unstable_mode_moves_most": "O", "moving_O's_metals": "Ga at 1.79 Å (4 O), In at 2.14 Å (6 O)", "atoms_within_3.5_Å_of_the_moving_O_xyz": "O 0.00 0.00 0.00; Ga 0.16 1.51 0.95; In 0.33 -0.17 -2.11; Zn 2.35 -1.10 0.07; O -0.10 -2.24 -1.42; Zn 0.05 -2.68 0.47; Ga -2.40 -0.90 1.05; O 1.30 -1.81 1.81; O -1.00 2.76 0.17; Zn 0.15 -0.74 2.93; O -0.12 1.26 2.79; O -1.66 0.02 -2.75; O -1.44 -2.25 1.78; O 2.35 -1.32 -1.95; O 1.65 2.58 1.35", "imaginary_wavenumber_cm⁻¹": 148}, "end": {"metals_about_the_emptied_site": "InGaZn"}, "end_over_the_start_eV": {"r²SCAN": 0.28, "HSE06": 0.24, "DD-PBE0": 0.23, "HISS": 0.12, "HSE06, relaxed": 0.22}, "barrier_eV": {"r²SCAN": 1.2, "HSE06": 1.22, "DD-PBE0": 1.25, "HISS": 1.3, "HSE06, relaxed": 1.22}, "barrier's_range_across_methods": {"eV": 0.1, "percent_of_their_mean": 8}, "zero-point_change_eV": -0.03, "rates": {"100 °C": {"prefactor_THz": 37.0, "log10_of_the_rate_per_second": {"r²SCAN": -2.7, "HSE06": -2.9, "DD-PBE0": -3.3, "HISS": -4.0, "HSE06, relaxed": -2.8}, "range_in_decades": 1.3}, "250 °C": {"prefactor_THz": 37.0, "log10_of_the_rate_per_second": {"r²SCAN": 2.0, "HSE06": 1.8, "DD-PBE0": 1.5, "HISS": 1.0, "HSE06, relaxed": 1.9}, "range_in_decades": 0.9}, "400 °C": {"prefactor_THz": 37.0, "log10_of_the_rate_per_second": {"r²SCAN": 4.6, "HSE06": 4.4, "DD-PBE0": 4.2, "HISS": 3.8, "HSE06, relaxed": 4.5}, "range_in_decades": 0.7}}}]}, {"charge": "0", "start": {"vacant_O_site_in_the_perfect_film": {"its_metals_(and_how_many_O_each_has)": "Ga at 1.80 Å (4 O), Ga at 1.81 Å (4 O), Zn at 2.01 Å (4 O)", "Bader_charge_e": -1.34, "electron's_potential_energy_over_the_mean_at_O_eV": -0.07}, "trapped_electrons": {"of_the_highest_filled_level": "Ga with 3 O has 16% (and gains 0.66 e), Ga with 3 O has 14% (and gains 0.57 e)", "closest_of_those_metals": "Ga–Ga at 2.58 Å, against 3.47 in the perfect film"}}, "search": "11 relaxations at neighbouring places, 44 NEBs and 45 saddles", "ionising": "It can give electrons to the conduction band. In r²SCAN the lowest such way found has its top 1.30 eV over the start. That is only an upper bound, and has no rate, since the band lies well over its true edge at this k-point.", "hops": [{"hop": "the vacancy moves", "saddles_on_the_way": 2, "film's_change": {"furthest_move": "O by 3.10 Å", "move_over_0.5_Å": "4 O, 3 Zn and 1 Ga", "bonds_broken": "1 In–O, 1 Ga–O and 4 Zn–O", "bonds_made": "3 Ga–O and 3 Zn–O"}, "saddle": {"its_unstable_mode_moves_most": "O", "moving_O's_metals": "Ga at 1.82 Å (4 O), Zn at 1.99 Å (4 O), Ga at 2.29 Å (4 O)", "atoms_within_3.5_Å_of_the_moving_O_xyz": "O 0.00 0.00 0.00; Ga 0.76 0.61 -1.54; Zn 0.49 -1.83 0.59; Ga -1.57 -1.18 -1.17; O -0.73 -1.71 2.10; O 2.13 1.72 -0.76; In 0.79 2.66 0.69; O -2.91 -0.53 -0.10; O -0.36 1.95 -2.25; O -0.97 -2.98 -0.52; O 1.83 -2.62 -0.57; O 1.70 -0.33 -2.75; Zn -0.39 -0.34 3.28; Zn -2.69 -0.93 1.71; O -1.20 3.10 1.06", "imaginary_wavenumber_cm⁻¹": 231}, "end": {"trapped_electrons": {"of_the_highest_filled_level": "In with 4 O has 23% (and gains 0.69 e), Zn with 3 O has 19% (and gains 0.39 e)", "closest_of_those_metals": "In–Zn at 2.85 Å, against 3.49 in the perfect film"}, "metals_about_the_emptied_site": "InZn2"}, "end_over_the_start_eV": {"r²SCAN": -0.42, "HSE06": -0.54, "DD-PBE0": -0.59, "HISS": -0.68, "HSE06, relaxed": -0.54}, "barrier_eV": {"r²SCAN": 1.12, "HSE06": 1.26, "DD-PBE0": 1.34, "HISS": 1.44, "HSE06, relaxed": 1.25}, "barrier's_range_across_methods": {"eV": 0.32, "percent_of_their_mean": 25}, "zero-point_change_eV": 0.03, "rates": {"100 °C": {"prefactor_THz": 4.9, "log10_of_the_rate_per_second": {"HSE06": -4.4, "DD-PBE0": -5.4}, "range_in_decades": 1.0}, "250 °C": {"prefactor_THz": 6.2, "log10_of_the_rate_per_second": {"HSE06": 0.6, "DD-PBE0": -0.1}, "range_in_decades": 0.7}, "400 °C": {"prefactor_THz": 6.8, "log10_of_the_rate_per_second": {"HSE06": 3.4, "DD-PBE0": 2.8}, "range_in_decades": 0.6}}, "notes": ["At the saddle, in r²SCAN, HISS and relaxed HSE06, the highest filled level lies over the conduction edge or within 0.3 eV of it, so in a larger cell the band may take its electrons.", "At the saddle, in DD-PBE0 and HISS, two electrons are unpaired, though the structure was found without spin."]}]}], "note_on_the_runs": "A run of rough relaxations has up to four, with the time of all and the steps of the longest.", "run_times": ["rough r²SCAN relaxations of a search, in our DFT code, 6 runs (153 atoms): 185 to 392 s each on 8 vCPUs (AMD EPYC).", "rough r²SCAN bands, with their saddles and descents, in our DFT code, 69 runs (153 atoms): 129 to 1,593 s each on 8 vCPUs (AMD EPYC, Intel Xeon).", "r²SCAN saddle search and single point, in our DFT code, 5 runs (153 atoms): 178 to 304 s each on 8 vCPUs (AMD EPYC).", "single points in HSE06, DD-PBE0, HISS, with the search for lower states, in our DFT code, 8 runs (153 atoms): 33 to 212 s each on one H200.", "HSE06 saddle search and single point, in our DFT code, 4 runs (153 atoms): 24 to 32 s each on one H200.", "r²SCAN relaxation and single point, in our DFT code, 4 runs (153 atoms): 150 to 224 s each on 8 vCPUs (AMD EPYC).", "HSE06 relaxation and single point, in our DFT code, 4 runs (153 atoms): 18 to 21 s each on one H200.", "the whole cell's rough r²SCAN force constants, by finite differences, in our DFT code, 6 runs (153 atoms): 129 to 146 s each on one H200.", "the whole cell's rough r²SCAN force constants, by finite differences, in our DFT code, 2 runs (153 atoms): 140 to 142 s each on one H100.", "single points in r²SCAN, HSE06, DD-PBE0, HISS, with the search for lower states, in our DFT code, 3 runs (153 atoms): 38 to 55 s each on one H100."]}